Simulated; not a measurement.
{"formula": "As8Se3", "space_group": "R-3m", "property": "Bader charges", "method": {"name": "r²SCAN+rVV10, with Bader's analysis of the density", "program": "our DFT code", "known_error": "In our tests on over 100 crystals, our DFT code's and VASP's mean charges of an element differed by 0.01 e in the median, and by about 0.3 e at most, in perchlorates, where our DFT code's match a calculation with all the electrons."}, "notes": ["Sites are numbered by element in the order of the structure's list, and are given only where an element's atoms differ by 0.05 e or more.", "A Bader charge is not an oxidation state: in a salt it's usually smaller, and in an alloy it also counts how the atoms share the space.", "Our own script averages the atoms' charges, and gives any maximum of the density on a bond between two like atoms of a non-metal or metalloid to those atoms.", "Electrons between the atoms, as in an electride, count as an atom's unless the density has a maximum there."], "values": {"mean_charges_e": {"As": 0.16, "Se": -0.41}, "charges_of_unlike_sites_e": {"As1": 0.02, "As2": 0.0, "As3": 0.6, "As4": 0.0, "Se1": -0.5, "Se2": -0.37}, "mean_basin_volumes_Å3": {"As": 21.5, "Se": 25.8}}, "structure": {"cell": {"a": 3.747, "c": 61.524}, "sites": [["As", "6c", 0, 0, 0.0973], ["As", "6c", 0, 0, 0.1771], ["As", "6c", 0, 0, 0.3618], ["As", "6c", 0, 0, 0.4517], ["Se", "3a", 0, 0, 0], ["Se", "6c", 0, 0, 0.2811]], "relaxed_in": "r²SCAN+rVV10", "starting_structure": "a guess, made by putting other elements into a known structure and scaling its cell"}, "ground_state": {"method": "r²SCAN+rVV10", "program": "our DFT code", "energy_above_hull_meV_per_atom": 22, "magnetic_order": "none"}, "run_times": {"this_property": ["Our DFT code, r²SCAN+rVV10 single point with Bader charges (11 atoms, 338 k-points): 39 s on 4 vCPUs (AMD EPYC)."]}}